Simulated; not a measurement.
{"property": "nucleation of a metal on a surface: a small cluster, flat against heaped", "metal": "Ir", "atoms": 6, "substrate": "TiN(111), with a full layer of O in the places of the next N", "series": ["Ir clusters on TiN(111), with a full layer of O in the places of the next N, by the number of atoms", "Clusters of 6 atoms on TiN(111), with a full layer of O in the places of the next N, by the metal", "Clusters of 6 Ir atoms, by the substrate"], "slab": "The slab was cut from the bulk crystal, with 7 atomic layers, of which 4 are Ti. The lowest 3 are held at the bulk's places. A held layer of O covers its back. Its cell has 108 atoms. The full, ordered layer is an idealised ending.", "method": "Plane-wave PAW DFT, with a dipole correction, a 3×3 k-mesh and 0.15 eV of Gaussian smearing, from which the energies are extrapolated to none. r²SCAN+rVV10 (cutoff 570 eV) chose the structures. RPBE (510 eV) and PBEsol (510 eV) relaxed those again wherever they give a value, with no wider search. All are on r²SCAN+rVV10's lattice. In the DFT code each final energy had a search for lower electronic states with collinear spins, which doesn't try every magnetic order. There is no spin–orbit, zero-point or thermal term, and no vibrations were calculated. The free atom is in each method's lowest state, which needn't be the real atom's.", "search": "The learned potentials PET-MAD-S v1.6.0 and PET-OMat-S v1.0.0 (with D3) and a third one relaxed 530 random, grown and altered starts, and any that split or came within 4.3 Å of its periodic image was dropped. r²SCAN+rVV10 at 450 eV on a 2×2 k-mesh shifted off Γ began to relax 19 of their low structures, and went on with 4, of which 2 had the full settings. A potential also chose some of the relaxations' steps, but every structure here ends on DFT's own forces (at most 0.06 eV/Å, or 0.08 in the other relaxed methods).", "definitions": "A cluster is heaped if an atom sits on top of others, or stands over 1.2 Å above one and clearly further from the slab, so an upright one counts. Any other is called flat, and can be tilted, puckered or even three-dimensional. Either may be a saddle. One under which a bond of the slab has parted counts apart, as reacted. Reactions, alloying and defects weren't searched for. But for their difference, the energies are of the lower of flat and heaped, and a positive binding is a gain.", "known_errors": "This method missed our own marks against measurements. In r²SCAN+rVV10, dimers' binding on metals had a median error of 47% (0.09 eV; always guessing the measured median gives 34%), too strong in 6 of 14, with the right sign in 10 of 11 changes over 0.1 eV. Lone atoms' binding, nearly all on metals, had a median error of 26% (0.53 eV; always guessing the measured median gives 15%), too strong in 21 of 26, with the right sign in 48 of 62 changes over 0.1 eV. Whether the flat cluster of six is the lower gave the observed wetting in 50 of 59 pairs, and wrongly said 'wets' in 9 and 'does not wet' in 0, while guessing that metals alone are wetted gets 50. No nitride, silica or passivated face was among these. A search of twice the effort from another seed, on 25 random pairs of this sort, ended over 0.1 eV lower for 8 of 129 structures and as much higher for 1 (by at most 1.2 eV, or 11% of that one's binding against free atoms). It found 6 forms that the first hadn't, and missed 3. With a denser mesh (and a metal one layer thicker) or a wider sheet, the binding per atom of 12 clusters of four against free atoms moved by at most 0.09 eV (2%). Heaped less flat moved by at most 0.11 eV (10% of its mean size), but for one case whose new search missed the lowest heap, by 2.0 eV.", "doubts": ["Some of these results are doubtful; see the notes after them."], "energies_eV": {"heaped less flat, for the whole cluster (positive if flat is lower)": {"r²SCAN+rVV10": -2.18, "RPBE": -2.51, "PBEsol": -1.73}, "binding per atom, against lone adatoms": {"r²SCAN+rVV10": 3.0, "RPBE": 3.08, "PBEsol": 3.12}, "binding of the last atom, against a lone adatom": {"r²SCAN+rVV10": 4.37, "RPBE": 4.4, "PBEsol": 4.47}, "energy per atom over the bulk metal": {"r²SCAN+rVV10": 2.94, "RPBE": 2.54, "PBEsol": 3.0}, "binding per atom, against free atoms": {"r²SCAN+rVV10": 4.64, "RPBE": 3.99, "PBEsol": 5.37}, "binding against two clusters, of 4 and 2 atoms": {"r²SCAN+rVV10": 5.05, "PBEsol": 5.34}, "binding against two clusters, of 3 and 3 atoms": {"r²SCAN+rVV10": 5.18, "RPBE": 5.3, "PBEsol": 5.83}}, "agreement_on_the_sign": {"heaped less flat, for the whole cluster (positive if flat is lower)": "all 3 methods agree", "binding per atom, against lone adatoms": "all 3 methods agree"}, "structures_in_r²SCAN+rVV10": {"surface_cell_ang": [[10.35, 0.0], [-5.17, 8.96]], "flat": {"shape": "planar", "raised_atoms": 0, "distances_between_neighbours_ang": [2.42, 2.42, 2.42, 2.42, 2.42, 2.42, 2.54, 2.54, 2.54], "each_atom's_nearest_in_the_slab_ang": ["O 2.05", "O 2.05", "O 2.05", "O 1.99", "O 1.99", "O 1.99"], "heights_over_the_clean_slab's_highest_atom_but_H_ang": [2.07, 2.07, 2.07, 2.02, 2.02, 2.02], "largest_move_of_a_slab_atom_but_H_ang": 0.17, "bader_charge_e": 1.61, "atoms'_Hirshfeld_moments_muB": [0.7, 0.7, 0.7, 0.2, 0.2, 0.2], "moment_of_the_cell_muB": 2.8, "work_function_eV": 5.47, "binding_within_the_cluster_lifted_off_and_frozen_eV": 22.02, "binding_of_that_frozen_cluster_to_the_slab_eV": 3.62, "distance_to_its_periodic_image_ang": 6.1, "atoms_from_its_middle_ang": ["Ir 0.73 -1.27 0.03", "Ir -1.47 0.00 0.03", "Ir 0.73 1.27 0.03", "Ir 2.79 0.00 -0.03", "Ir -1.39 2.41 -0.03", "Ir -1.39 -2.41 -0.03"], "nearest_slab_atoms_ang": ["O -1.75 -3.03 -1.88", "O 3.51 0.00 -1.88", "O -1.75 3.04 -1.88", "O 0.88 -1.53 -2.00", "O 0.88 1.53 -2.00", "O -1.76 0.00 -2.00", "Ti 1.74 0.00 -3.06", "Ti -0.87 1.51 -3.06", "Ti -0.87 -1.51 -3.06"]}, "heaped": {"shape": "three-dimensional", "raised_atoms": 2, "distances_between_neighbours_ang": [2.36, 2.37, 2.38, 2.4, 2.41, 2.42, 2.44, 2.45, 2.52], "each_atom's_nearest_in_the_slab_ang": ["O 2.09", "O 2.08", "O 2.12", "O 2.04", "O 4.19", "O 4.34"], "heights_over_the_clean_slab's_highest_atom_but_H_ang": [2.1, 2.03, 2.09, 2.07, 4.1, 4.21], "largest_move_of_a_slab_atom_but_H_ang": 0.16, "bader_charge_e": 1.25, "atoms'_Hirshfeld_moments_muB": [0.7, 1.0, 0.8, 1.3, 1.1, 0.7], "moment_of_the_cell_muB": 5.8, "work_function_eV": 4.35, "binding_within_the_cluster_lifted_off_and_frozen_eV": 23.75, "binding_of_that_frozen_cluster_to_the_slab_eV": 4.08, "distance_to_its_periodic_image_ang": 6.8, "atoms_from_its_middle_ang": ["Ir 1.39 -0.91 -0.67", "Ir -0.91 -1.51 -0.74", "Ir 0.97 1.45 -0.67", "Ir -1.38 0.96 -0.69", "Ir -1.19 -0.23 1.34", "Ir 1.13 0.24 1.44"], "nearest_slab_atoms_ang": ["O -1.37 0.79 -2.72", "O -1.29 -2.31 -2.62", "O 1.35 -0.86 -2.76", "O 1.27 2.21 -2.63", "Ti -0.45 -0.79 -3.76", "Ti 2.16 0.71 -3.76"]}}, "lone_adatom": {"binding_against_the_free_atom_eV": {"r²SCAN+rVV10": 1.63, "RPBE": 0.9, "PBEsol": 2.25}, "in_r²SCAN+rVV10": {"each_atom's_nearest_in_the_slab_ang": ["O 2.20, O 2.20, O 2.20, Ti 2.44"], "heights_over_the_clean_slab's_highest_atom_but_H_ang": [1.39], "largest_move_of_a_slab_atom_but_H_ang": 0.12, "bader_charge_e": 0.64, "atoms'_Hirshfeld_moments_muB": [1.8], "moment_of_the_cell_muB": 1.8, "work_function_eV": 4.84}}, "free_atom's_unpaired_electrons": {"r²SCAN+rVV10": 3.0, "RPBE": 3.0, "PBEsol": 3.0}, "bulk_metal_cohesive_energy_eV": {"r²SCAN+rVV10": 7.58, "RPBE": 6.53, "PBEsol": 8.38}, "clean_slab_in_r²SCAN+rVV10": {"work_function_eV": 5.64}, "other_runs": "Those of the lone adatom, the clean slab and the other references are in this pair's record of two atoms, and each smaller cluster's in its own.", "notes_on_the_results": {"doubts": ["With 1, 2, 3 and 5 Ir a reacted structure lies lower in r²SCAN+rVV10, so the intact ones that the energies use are only metastable."]}, "run_times": ["relaxations with a learned potential, and not DFT, 5 runs (114 atoms): 2 to 29 s each on one shared H100.", "search for a cluster's structures on the learned potential PET-MAD-S v1.6.0 (114 atoms): 559 s on 8 vCPUs (Intel Xeon).", "search for a cluster's structures on the learned potential PET-OMat-S v1.0.0 (114 atoms): 580 s on 8 vCPUs (Intel Xeon).", "r²SCAN+rVV10 points of a first look at a cluster, in the DFT code, 10 runs (114 atoms): 88 to 562 s each on 16 vCPUs (AMD EPYC, Intel Xeon).", "r²SCAN+rVV10 points of a first look at a cluster (first steps chosen on PET-MAD-S v1.6.0, corrected to them), in the DFT code, 5 runs (114 atoms): 134 to 408 s each on 16 vCPUs (Intel Xeon).", "r²SCAN+rVV10 points of a first look at a cluster (first steps chosen on PET-OMat-S v1.0.0, corrected to them), in the DFT code, 4 runs (114 atoms): 108 to 260 s each on 16 vCPUs (AMD EPYC).", "r²SCAN+rVV10 points that relax a cluster, with the search for lower states, in the DFT code, 2 runs (114 atoms): 1,017 to 1,281 s each on 32 vCPUs (AMD EPYC, Intel Xeon).", "RPBE points that relax a cluster, with the search for lower states, in the DFT code, 2 runs (114 atoms): 289 to 767 s each on 32 vCPUs (AMD EPYC).", "PBEsol points that relax a cluster, with the search for lower states, in the DFT code, 2 runs (114 atoms): 659 to 1,092 s each on 32 vCPUs (AMD EPYC).", "r²SCAN+rVV10 single points of a cluster lifted off its slab, with the search for lower states, in the DFT code, 2 runs (6 atoms): 573 to 821 s each on 8 vCPUs (AMD EPYC, Intel Xeon)."]}